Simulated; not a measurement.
{"formula": "Ba7Ta3O15", "space_group": "P1", "property": "band gap", "method": {"name": "HSE06, without phonons or spin–orbit coupling, but for the values that name the coupling", "program": "dft", "known_error": "We have no test on such magnets, and in our tests on 44 magnetic insulators of 3d metals HSE06 missed the measured gap by 0.7 eV on average."}, "notes": ["The least direct gap is taken within one spin.", "That is with the moments along c, and is only an estimate, since a magnet's band edges may be other states in the two methods.", "Coordinates of k are in the reciprocal axes of the conventional cell.", "The remaining notes are on the crystal's structure and ground state.", "r²SCAN can choose the wrong magnetic order, or give one to a crystal that really has none."], "caution": "The crystal's structure or ground state is in some doubt; see the notes after the results.", "values": {"band_gap_eV": 2.07, "gap_type": "indirect", "valence_top_at": "zone-boundary point k = (0, 0.5, 0)", "conduction_bottom_at": "zone-boundary point k = (0.5, 0, 0.5)", "least_direct_gap_eV": 2.12, "least_direct_gap_at": "zone-boundary point k = (0, 0.5, 0)", "band_gap_with_spin_orbit_eV": 2.07, "sizes_of_the_largest_moments_within_atomic_spheres_μB": {"O": 0.51}}, "structure": {"cell": {"a": 9.007, "b": 10.622, "c": 10.641, "alpha": 79.57, "beta": 64.62, "gamma": 64.59}, "sites": [["Ba", "1a", 0, 0, 0], ["Ba", "1a", -0.0202, 0.9268, 0.6556], ["Ba", "1a", 0.0643, 0.1371, 0.2728], ["Ba", "1a", 0.1602, 0.332, 0.84], ["Ba", "1a", 0.1733, 0.4689, 0.1727], ["Ba", "1a", 0.2986, 0.5133, 0.4324], ["Ba", "1a", 0.3932, 0.7207, 0.0558], ["Ba", "1a", 0.4093, 0.9215, 0.6488], ["Ba", "1a", 0.5027, 0.1258, 0.2655], ["Ba", "1a", 0.6323, 0.1729, 0.5311], ["Ba", "1a", 0.6625, 0.3238, 0.856], ["Ba", "1a", 0.7265, 0.5164, 0.4435], ["Ba", "1a", 0.8129, 0.6518, 0.7078], ["Ba", "1a", 0.8212, 0.7292, 0.0651], ["Ta", "1a", 0.0886, 0.2238, 0.5696], ["Ta", "1a", 0.312, 0.6158, 0.7481], ["Ta", "1a", 0.4059, 0.8236, 0.3522], ["Ta", "1a", 0.4842, 0.0419, 0.958], ["Ta", "1a", 0.7188, 0.4259, 0.1355], ["Ta", "1a", 0.9345, 0.8238, 0.3555], ["O", "1a", 0.0444, 0.757, 0.1625], ["O", "1a", 0.0629, 0.0976, 0.7326], ["O", "1a", 0.1309, 0.5811, 0.708], ["O", "1a", 0.14, 0.826, 0.3619], ["O", "1a", 0.1539, 0.2983, 0.3801], ["O", "1a", 0.1444, 0.792, 0.8286], ["O", "1a", 0.2495, 0.0081, 0.4444], ["O", "1a", 0.3347, -0.025, 0.9274], ["O", "1a", 0.2962, 0.5026, 0.9052], ["O", "1a", 0.3294, 0.1886, 0.557], ["O", "1a", 0.3234, 0.1962, 0.0821], ["O", "1a", 0.3462, 0.7317, 0.5378], ["O", "1a", 0.4271, 0.9153, 0.166], ["O", "1a", 0.4283, 0.444, 0.6239], ["O", "1a", 0.4964, 0.4307, 0.1338], ["O", "1a", 0.5231, 0.1556, 0.8021], ["O", "1a", 0.5175, 0.6407, 0.2605], ["O", "1a", 0.5368, 0.6213, 0.7149], ["O", "1a", 0.6174, 0.8238, 0.3449], ["O", "1a", 0.7063, 0.8659, 0.8731], ["O", "1a", 0.6578, 0.3495, 0.3242], ["O", "1a", 0.6949, 0.0293, 0.9948], ["O", "1a", 0.7335, 0.5574, 0.9745], ["O", "1a", 0.7642, 0.8891, 0.547], ["O", "1a", 0.8335, 0.0135, 0.2883], ["O", "1a", 0.8809, 0.2655, 0.0267], ["O", "1a", 0.8954, 0.4684, 0.1641], ["O", "1a", 0.8858, 0.209, 0.5529], ["O", "1a", 0.9556, 0.3857, 0.6783], ["O", "1a", 0.9594, 0.6332, 0.4192]], "relaxed_in": "r²SCAN", "starting_structure": "a guess, made by putting other elements into another crystal's structure, and relaxing or resizing it with learned potentials"}, "ground_state": {"method": "r²SCAN", "program": "dft", "energy_above_hull_meV_per_atom": 21, "band_gap_eV": 0.87, "band_gap_with_spin_orbit_eV": 0.86, "magnetic_order": "ferromagnetic", "kind_of_order_is_decided_in_this_method": false}, "notes_on_the_results": {"notes": ["Both edges belong to the minority spin.", "Spin–orbit coupling doesn't change the gap in r²SCAN on this structure, and so is taken not to change HSE06's.", "The remaining notes are on the crystal's structure and ground state.", "The crystal's relaxation moved far from the starting structure.", "The magnetic order is undecided, since the lowest states are too close to rank with confidence."]}, "run_times": {"this_property": ["HSE06 single point with band energies (50 atoms, 12 k-points, bands at 7 k-points, spin-polarised): 8.8 min on 32 vCPUs (AMD EPYC)."]}}